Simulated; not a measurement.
{"formula": "Mg4P6N12Se", "space_group": "I-43m", "property": "elastic stiffness", "method": {"name": "r²SCAN, from the stresses under strains of about 1% with the atoms relaxed, at 0 K", "program": "dft", "known_error": "In our tests of r²SCAN on semiconductors and insulators without moments, the bulk modulus was typically 6% from the measured one (167 crystals), and the shear modulus 4%, mostly too high (57)."}, "notes": ["The constants are the independent ones, in Voigt's notation.", "The first three moduli are a polycrystal's, as Hill's means of Reuss's and Voigt's bounds, and they give the sound speeds and the Debye temperature. The hydrostatic bulk modulus is a single crystal's, in the limit of zero pressure. The minimum conductivity is Cahill's estimate of what vibrations alone would carry in the same solid fully disordered, at high temperature, and isn't the crystal's.", "An elastically stable crystal can still have unstable vibrations.", "The remaining notes are on the crystal's structure and ground state.", "The gap in r²SCAN is typically 20 to 30% too narrow, by our tests."], "values": {"bulk_modulus_GPa": 152, "shear_modulus_GPa": 76.7, "young_modulus_GPa": 197, "poisson_ratio": 0.28, "elastically_stable": true, "elastic_constants_GPa": {"C11": 228, "C12": 114, "C44": 93.7}, "density_g_per_cm3": 3.04, "hydrostatic_bulk_modulus_GPa": 152, "bulk_modulus_bounds_GPa": [152, 152], "shear_modulus_bounds_GPa": [74.4, 79.0], "universal_anisotropy_index": 0.3, "bulk_over_shear_modulus": 1.99, "young_moduli_along_x_y_z_GPa": [152, 152, 152], "linear_compressibilities_along_x_y_z_per_TPa": [2.19, 2.19, 2.19], "longitudinal_sound_speed_km_per_s": 9.15, "transverse_sound_speed_km_per_s": 5.02, "mean_sound_speed_km_per_s": 5.6, "debye_temperature_K": 716, "minimum_lattice_thermal_conductivity_W_per_m_K": 2.0}, "structure": {"cell": {"a": 8.331}, "sites": [["Mg", "8c", 0.177, 0.177, 0.177], ["P", "12d", 0.25, 0.5, 0], ["N", "24g", 0.1436, 0.1436, 0.4202], ["Se", "2a", 0, 0, 0]], "relaxed_in": "r²SCAN", "starting_structure": "a guess, made by putting other elements into another crystal's structure, and relaxing or resizing it with learned potentials"}, "ground_state": {"method": "r²SCAN", "program": "dft", "energy_above_hull_meV_per_atom": 0, "magnetic_order": "none"}, "run_times": {"this_property": ["r²SCAN relaxation in a fixed cell for the elastic constants, 2 runs (23 atoms, 4×4×4 k-mesh, 5 steps): 21 to 22 s each on 16 vCPUs (AMD EPYC).", "r²SCAN relaxation in a fixed cell for the elastic constants (23 atoms, 4×4×4 k-mesh, 1 step): 15 s on 4 vCPUs (AMD EPYC).", "Together these used 12 vCPU-minutes."]}}